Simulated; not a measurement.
{"material": "Pnma LaYO₃(100) on Pm-3m RbMnF₃(110)", "family": "junctions of semiconductors and insulators", "design": {"substrate": "RbMnF3", "film": "LaYO3", "fit": 1}, "method": "One abrupt interface between two stoichiometric slabs in vacuum, at 0 K, with the film strained to the substrate. Indices are on the axes of each space group's standard setting. Each crystal was relaxed beforehand in r²SCAN+rVV10 in VASP. The learned potential PET-MAD ranked its faces and endings, and with D3 chose the arrangement, and but for magnetic metals and some other magnets set the film's thinning and inner displacements and each slab's far face, which DFT holds as they are. r²SCAN+rVV10 in our DFT code (PAW, 480 eV, dipole correction) relaxed up to 6 Å on each side of the interface, and the same atoms of each slab alone, for up to three pairs of endings. The values are those of the pair with the highest work of separation less the cost of its two cuts, which is the potential's less what the bare slabs gain in DFT. Band edges are those of the unstrained bulk crystals in HSE06, plus any spin–orbit shift from r²SCAN in VASP, lined up by the atoms' potentials in each slab's middle, and followed to the interface along any field there.", "check_against_measurements": {"summary": "The valence offsets were compared with published measurements on 103 pairs, whatever face was measured, and the conduction offsets on 40, many of them derived from measured gaps. They were 0.91 and 0.93 eV off (root mean square). Half of the valence offsets were within 0.38 eV, but 19 missed by over 1 eV, and the worst by 3.9 eV. Sorted afterwards, those with a face that is said to be made neutral by a partly filled plane, or with a warning of a field, did no better than predicting no change, and those with a gap of over 6 eV were about 1.2 eV off. The work and the dipole are unchecked. About a fifth of the library was added after this comparison: most of its magnets, ordered alloys and semimetals, every crystal of over 24 atoms, and those with Pr, Nd or a noble gas.", "properties": {"valence offset": {"bar": "missed, with a mean error in a change of 0.92 eV, against a bar of 0.35 and 1.76 for predicting no change", "least_change_taken_as_resolved": "0.95 eV"}, "conduction offset": {"bar": "missed, with a mean error in a change of 0.70 eV, against a bar of 0.35 and 1.42 for predicting no change", "least_change_taken_as_resolved": "0.95 eV"}}}, "known_limit": "Our DFT code often warns that a k-mesh, which is shifted off Γ, lacks the crystal's symmetry. For 107 bulk crystals with that warning, the HSE06 gaps were within 0.1 eV of VASP's. Its effect on the slabs is untested.", "warnings": ["HSE06 can miss a magnet's gap by over 1 eV. It makes those of iron(III)'s and chromium(III)'s oxides too wide, and those of manganese(II)'s compounds too narrow.", "Nothing tests how far the two crystals would react in time, or whether this interface could be grown. Other faces, endings or oxygen contents can give very different values."], "caution": "Some of these results are doubtful; see the notes after them.", "substrate": {"formula": "RbMnF3", "space_group": "Pm-3m", "lattice_lengths_A": [4.2, 4.2, 4.2], "face": "(110)", "cells_in_the_ending": 1, "outer_planes_before_relaxing": "F₂, Rb₂Mn₂F₂ at 1.5 Å, F₄ at 3.0 Å (the cut goes through a plane of F₄, and leaves it partly filled, with F₂)", "on_the_relaxed_bare_face": "each element's outermost atom lies at a depth of 0.0 Å for F, 1.1 Å for Rb and 1.3 Å for Mn", "space_group_note": "The group is that without the spins. The cell was relaxed in a magnetic order of lower symmetry.", "hse06_gap_eV": 5.49, "r2scan_rvv10_gap_without_spin_orbit_coupling_eV": 3.63, "spin_orbit_coupling_included": false, "bare_ionisation_energy_eV": 6.99, "bare_electron_affinity_eV": 1.5}, "film": {"formula": "LaYO3", "space_group": "Pnma", "lattice_lengths_A": [6.075, 8.487, 5.868], "face": "(100)", "cells_in_the_ending": 1, "outer_planes_before_relaxing": "O₂, LaO at 0.8 Å, Y₂ at 1.2 Å, LaO at 1.5 Å", "on_the_relaxed_bare_face": "each element's outermost atom lies at a depth of 0.0 Å for O, 0.7 Å for La and 0.8 Å for Y", "note": "The lattice lengths are the unstrained crystal's, and the bare levels the strained film's.", "hse06_gap_eV": 6.36, "r2scan_rvv10_gap_without_spin_orbit_coupling_eV": 4.99, "spin_orbit_coupling_included": true, "bare_ionisation_energy_eV": 6.56, "bare_electron_affinity_eV": 0.21}, "fit": "1 cell of LaYO₃(100) on 1 of RbMnF₃(110), with [001] along [1-10], in 49.9 Å² and 130 atoms; the film is strained by +1.2% and −1.0% in the plane and −0.1% along its normal", "values": {"valence_offset_eV": -0.25, "conduction_offset_eV": 0.62, "work_of_separation_J_per_m2": 1.86, "shortest_distance_across_A": 2.03, "interface_dipole_eV": -0.68, "alignment": "straddling (type I), with the lower conduction edge in RbMnF₃ and the higher valence edge in RbMnF₃"}, "standard_errors": {}, "definitions": {"valence_offset_eV": "The film's valence edge less the substrate's.", "conduction_offset_eV": "The film's conduction edge less the substrate's.", "work_of_separation_J_per_m2": "The energy to part the interface into two relaxed slabs, with the film still strained.", "shortest_distance_across_A": "The shortest distance between an atom of the substrate and one of the film.", "interface_dipole_eV": "How far joining raises the film's levels against the substrate's, from where a common vacuum level puts them."}, "search": ["the learned potential PET-MAD, with D3's dispersion, relaxed 32 placings, and has a work of separation of 1.96 J/m² for this one", "RbMnF₃ ends, before relaxing and in one cell of its face, in F₂, Rb₂Mn₂F₂ at 1.5 Å, F₄ at 3.0 Å (the cut goes through a plane of F₄, and leaves it partly filled, with F₂)", "LaYO₃ ends, before relaxing and in one cell of its face, in O₂, LaO at 0.8 Å, Y₂ at 1.2 Å, LaO at 1.5 Å", "the potential has no spin, and was given Zn in place of Mn"], "other_endings": [], "bonding": "shortest distance across 2.03 Å (O–Mn, the film's atom first); contacts within 1.17 times their covalent radii and 0.7 Å of both atoms' shortest: O–Mn 4.0 per nm² at 2.03 Å, Y–F 4.0 per nm² at 2.25 Å, La–F 6.0 per nm² at 2.64–2.66 Å, O–Rb 2.0 per nm² at 2.90 Å", "magnetism": ["bulk RbMnF₃ is antiferromagnetic, with 4.6 µB on Mn, which came lowest from 4 collinear starts in VASP's r²SCAN before it was relaxed, by 14 meV for each magnetic atom; longer and non-collinear orders weren't tried, and the real crystal's may differ", "in our DFT code's spheres, which differ from VASP's, its magnetic atoms nearest the interface have 4.1 µB on Mn, against 4.0 µB on Mn at the bare face; inside the slab they have 4.2 µB on Mn", "RbMnF₃'s cells are counted as magnetic ones, and its slab's moments needn't cancel", "RbMnF₃'s edges leave out spin–orbit coupling", "with spins started as in the bulk, the joined cell has 0.0 µB, and its parts 0.0"], "moments_of_the_structures_atoms_bohr_magnetons": [0.06, -0.06, -0.0, 3.82, -0.0, -0.0, -3.82, 0.0, -0.0, -0.01, 0.0, 0.01, 0.0, 4.08, -0.0, -0.0, -4.08, 0.0, -0.0, -0.0, 0.0, 0.0, 0.0, 4.2, 0.0, -0.0, -4.2, -0.0, 0.0, -0.0, -0.0, 0.0, -0.0, 4.2, 0.0, 0.0, -4.2, -0.0, 0.0, 0.0, -0.0, -0.0, -0.0, 4.2, 0.0, -0.0, -4.2, -0.0, 0.0, 0.0, -0.0, -0.0, -0.0, 4.19, -0.0, -0.0, -4.19, 0.0, 0.0, -0.01, -0.0, 0.01, 0.0, 4.09, -0.0, -0.0, -4.09, 0.0, -0.03, 0.03, 0.0, 0.0, 0.0, -0.0, -0.0, -0.0, -0.0, 0.0, 0.0, 0.0, 0.0, 0.0, 0.0, -0.0, -0.0, -0.0, -0.0, 0.0, 0.0, 0.0, 0.0, 0.0, 0.0, 0.0, -0.0, -0.0, 0.0, 0.0, 0.0, -0.0, 0.0, 0.0, 0.0, -0.0, -0.0, 0.0, 0.0, 0.0, 0.0, -0.0, 0.0, -0.0, 0.0, -0.0, -0.0, 0.0, 0.0, 0.0, 0.0, -0.0, 0.0, -0.0, 0.0, -0.0, -0.0, 0.0, 0.0, -0.0, 0.05, -0.05], "structure": {"cell_A": [[5.94, 0.0, 0.0], [0.0, 8.4, 0.0], [0.0, 0.0, 51.2]], "symbols": "F F Rb Mn F Rb Mn F F F F F Rb Mn F Rb Mn F F F F F Rb Mn F Rb Mn F F F F F Rb Mn F Rb Mn F F F F F Rb Mn F Rb Mn F F F F F Rb Mn F Rb Mn F F F F F Rb Mn F Rb Mn F F F O O O La Y Y La O O O O O O La Y Y La O O O O O O La Y Y La O O O O O O La Y Y La O O O O O O La Y Y La O O O O O O La Y Y La O O O", "substrate_atoms": 70, "positions_from_the_learned_potential_A": [[4.71, 4.2, 6.84], [4.71, 8.4, 6.84], [3.17, 2.1, 7.83], [5.92, 4.2, 8.23], [0.22, 6.3, 8.18], [3.17, 6.3, 7.83], [5.93, 0.0, 8.23], [0.22, 2.1, 8.18], [1.59, 8.4, 9.36], [4.47, 0.0, 9.62], [1.59, 4.2, 9.36], [4.47, 4.2, 9.62], [0.01, 6.3, 10.97], [2.96, 0.0, 10.93], [2.94, 2.1, 10.92], [0.01, 2.1, 10.97], [2.96, 4.2, 10.93], [2.94, 6.3, 10.92], [4.45, 4.2, 12.34], [1.48, 4.2, 12.34], [4.45, 0.0, 12.34], [1.48, 0.0, 12.34], [2.97, 2.1, 13.83], [0.0, 4.2, 13.83], [0.0, 6.3, 13.83], [2.97, 6.3, 13.83], [0.0, 0.0, 13.83], [0.0, 2.1, 13.83], [1.48, 0.0, 15.31], [4.45, 0.0, 15.31], [1.48, 4.2, 15.31], [4.45, 4.2, 15.31], [0.0, 6.3, 16.8], [2.97, 0.0, 16.8], [2.97, 2.1, 16.8], [0.0, 2.1, 16.8], [2.97, 4.2, 16.8], [2.97, 6.3, 16.8], [4.45, 4.2, 18.28], [1.48, 4.2, 18.28], [4.45, 0.0, 18.28], [1.48, 0.0, 18.28], [2.97, 2.1, 19.77], [0.0, 4.2, 19.77], [0.0, 6.3, 19.77], [2.97, 6.3, 19.77], [0.0, 0.0, 19.77], [0.0, 2.1, 19.77], [1.48, 0.0, 21.25], [4.45, 0.0, 21.25], [1.48, 4.2, 21.25], [4.45, 4.2, 21.25], [0.02, 6.3, 22.63], [2.97, 0.01, 22.62], [2.97, 2.1, 22.64], [0.02, 2.1, 22.63], [2.97, 4.19, 22.62], [2.99, 6.3, 22.61], [4.47, 4.14, 24.1], [1.48, 4.21, 24.09], [4.48, 0.06, 24.1], [1.49, 8.39, 24.09], [3.08, 2.1, 25.4], [0.03, 4.14, 25.56], [5.87, 6.3, 25.58], [3.13, 6.3, 25.26], [0.03, 0.06, 25.56], [0.32, 2.1, 25.61], [1.72, 7.92, 26.79], [1.72, 4.68, 26.79], [2.31, 4.33, 44.36], [2.31, 8.26, 44.36], [5.38, 6.3, 43.93], [3.01, 2.1, 43.7], [0.28, 8.3, 43.5], [0.29, 4.3, 43.51], [3.16, 6.3, 43.42], [0.75, 2.1, 43.29], [4.36, 3.59, 42.36], [4.36, 0.61, 42.35], [1.19, 4.73, 41.63], [1.19, 7.87, 41.63], [3.87, 6.3, 40.96], [5.91, 2.1, 40.87], [3.11, 8.39, 40.55], [3.1, 4.21, 40.55], [0.19, 6.3, 40.2], [2.33, 2.1, 40.26], [4.89, 3.6, 39.34], [4.89, 0.6, 39.34], [1.91, 4.8, 38.68], [1.92, 7.81, 38.68], [5.25, 6.3, 37.86], [3.16, 2.1, 37.79], [0.1, 0.0, 37.49], [0.1, 4.2, 37.5], [2.98, 6.3, 37.2], [0.89, 2.1, 37.12], [4.23, 3.61, 36.31], [4.23, 0.59, 36.31], [1.26, 4.8, 35.65], [1.26, 7.81, 35.64], [3.86, 6.3, 34.83], [0.01, 2.1, 34.76], [3.07, 8.4, 34.46], [3.07, 4.2, 34.46], [0.19, 6.3, 34.16], [2.28, 2.1, 34.09], [4.89, 3.6, 33.28], [4.89, 0.6, 33.28], [1.91, 4.8, 32.61], [1.92, 7.81, 32.61], [5.28, 6.3, 31.8], [3.16, 2.1, 31.7], [0.12, 0.01, 31.4], [0.12, 4.19, 31.4], [2.96, 6.3, 31.11], [0.89, 2.1, 30.99], [4.21, 3.65, 30.28], [4.21, 0.56, 30.28], [1.32, 4.82, 29.62], [1.32, 7.78, 29.62], [3.81, 6.3, 28.75], [0.11, 2.1, 28.49], [3.14, 0.04, 28.44], [3.14, 4.16, 28.45], [0.14, 6.3, 28.14], [2.34, 2.1, 28.19], [5.05, 3.97, 27.28], [5.05, 0.23, 27.28]], "relaxed_positions_A": [[4.71, 4.2, 6.84], [4.71, 8.4, 6.84], [3.17, 2.1, 7.83], [5.92, 4.2, 8.23], [0.22, 6.3, 8.18], [3.17, 6.3, 7.83], [5.93, 0.0, 8.23], [0.22, 2.1, 8.18], [1.59, 8.4, 9.36], [4.47, 0.0, 9.62], [1.59, 4.2, 9.36], [4.47, 4.2, 9.62], [0.01, 6.3, 10.97], [2.96, 0.0, 10.93], [2.94, 2.1, 10.92], [0.01, 2.1, 10.97], [2.96, 4.2, 10.93], [2.94, 6.3, 10.92], [4.45, 4.2, 12.34], [1.48, 4.2, 12.34], [4.45, 0.0, 12.34], [1.48, 0.0, 12.34], [2.97, 2.1, 13.83], [0.0, 4.2, 13.83], [0.0, 6.3, 13.83], [2.97, 6.3, 13.83], [0.0, 0.0, 13.83], [0.0, 2.1, 13.83], [1.48, 0.0, 15.31], [4.45, 0.0, 15.31], [1.48, 4.2, 15.31], [4.45, 4.2, 15.31], [0.0, 6.3, 16.8], [2.97, 0.0, 16.8], [2.97, 2.1, 16.8], [0.0, 2.1, 16.8], [2.97, 4.2, 16.8], [2.97, 6.3, 16.8], [4.45, 4.2, 18.28], [1.48, 4.2, 18.28], [4.45, 0.0, 18.28], [1.48, 0.0, 18.28], [2.97, 2.1, 19.77], [0.0, 4.2, 19.77], [0.0, 6.3, 19.77], [2.97, 6.3, 19.77], [0.0, 0.0, 19.77], [0.0, 2.1, 19.77], [1.48, 0.0, 21.25], [4.45, 0.0, 21.25], [1.48, 4.2, 21.25], [4.45, 4.2, 21.25], [0.02, 6.3, 22.75], [2.97, 0.0, 22.73], [2.97, 2.1, 22.71], [0.02, 2.1, 22.73], [2.97, 4.19, 22.73], [3.01, 6.3, 22.65], [4.48, 4.15, 24.23], [1.48, 4.25, 24.21], [4.49, 0.04, 24.23], [1.48, 8.34, 24.21], [3.06, 2.09, 25.6], [0.02, 4.13, 25.8], [5.79, 6.29, 25.8], [3.09, 6.29, 25.4], [0.02, 0.05, 25.8], [0.28, 2.09, 25.57], [1.73, 7.85, 27.01], [1.73, 4.73, 27.01], [2.27, 4.32, 44.64], [2.27, 8.25, 44.63], [5.34, 6.29, 44.2], [2.98, 2.09, 43.97], [0.25, 8.29, 43.78], [0.25, 4.29, 43.78], [3.13, 6.29, 43.69], [0.72, 2.09, 43.56], [4.33, 3.58, 42.63], [4.33, 0.6, 42.62], [1.16, 4.72, 41.9], [1.16, 7.86, 41.9], [3.83, 6.29, 41.23], [5.88, 2.09, 41.14], [3.07, 8.38, 40.82], [3.07, 4.2, 40.83], [0.15, 6.29, 40.47], [2.3, 2.09, 40.53], [4.85, 3.59, 39.62], [4.85, 0.58, 39.62], [1.88, 4.79, 38.95], [1.89, 7.8, 38.95], [5.22, 6.29, 38.14], [3.13, 2.09, 38.06], [0.07, -0.01, 37.76], [0.07, 4.19, 37.77], [2.95, 6.29, 37.47], [0.86, 2.09, 37.4], [4.2, 3.6, 36.58], [4.19, 0.58, 36.58], [1.23, 4.79, 35.92], [1.22, 7.8, 35.91], [3.83, 6.29, 35.1], [-0.02, 2.09, 35.03], [3.04, 8.39, 34.73], [3.04, 4.19, 34.73], [0.16, 6.29, 34.43], [2.25, 2.09, 34.36], [4.85, 3.59, 33.55], [4.85, 0.58, 33.55], [1.88, 4.79, 32.88], [1.89, 7.8, 32.88], [5.23, 6.29, 32.02], [3.12, 2.09, 31.99], [0.08, -0.01, 31.69], [0.08, 4.19, 31.7], [2.94, 6.29, 31.38], [0.85, 2.09, 31.29], [4.19, 3.63, 30.54], [4.19, 0.55, 30.54], [1.27, 4.78, 29.87], [1.27, 7.8, 29.87], [3.77, 6.29, 28.98], [0.05, 2.09, 28.89], [3.1, 0.04, 28.7], [3.1, 4.14, 28.7], [0.11, 6.29, 28.43], [2.28, 2.09, 28.39], [5.02, 3.91, 27.59], [5.02, 0.28, 27.59]], "largest_force_eV_per_A": 0.025}, "notes_on_the_results": {"warnings": ["RbMnF₃'s bare levels, and so the dipole, are those of its partly filled plane, and may be far from a real surface's. So may the line-up, where the crystals hardly bond.", "The joined cell has rearranged, moving an atom of F in RbMnF₃ by 2.8 Å, and another search could end elsewhere.", "Alone, the slab of RbMnF₃ has rearranged, moving an atom of F by 2.9 Å. Its bare levels are that slab's, and the work is measured against it."]}, "run_times": ["structure search with the learned potential PET-MAD and D3 (130 atoms): 363 s on 16 vCPUs (AMD EPYC).", "r²SCAN+rVV10 potentials and edges of a bulk crystal in our DFT code, 2 runs (10 to 20 atoms): 8 to 14 s each on 16 vCPUs (AMD EPYC, Intel Xeon).", "HSE06 band edges of a bulk crystal in our DFT code (10 atoms): 15 s on 16 vCPUs (AMD EPYC).", "HSE06 band edges of a bulk crystal in our DFT code (20 atoms): 29 s on 60 vCPUs (AMD EPYC).", "r²SCAN+rVV10 relaxation of a slab in our DFT code, 3 runs (60 to 130 atoms): 86 to 3,485 s each on 16 vCPUs (Intel Xeon).", "r²SCAN+rVV10 single point of a slab in our DFT code (130 atoms): 314 s on 60 vCPUs (Intel Xeon).", "r²SCAN+rVV10 single point of a slab in our DFT code, 2 runs (60 to 70 atoms): 59 to 111 s each on 16 vCPUs (Intel Xeon)."]}